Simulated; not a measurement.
{"material": "Fm-3m HfO₂(110) on P-4m2 Ga₂AsP(100) [zincblende (110)]", "family": "junctions of semiconductors and insulators", "design": {"substrate": "Ga2AsP", "film": "HfO2 Fm-3m", "fit": 1}, "method": "One abrupt interface between two stoichiometric slabs in vacuum, at 0 K, with the film strained to the substrate. Indices are on the axes of each space group's standard setting. Each crystal was relaxed beforehand in r²SCAN+rVV10 in VASP. The learned potential PET-MAD ranked its faces and endings, and with D3 chose the arrangement, and but for magnetic metals and some other magnets set the film's thinning and inner displacements and each slab's far face, which DFT holds as they are. r²SCAN+rVV10 in our DFT code (PAW, 480 eV, dipole correction) relaxed up to 6 Å on each side of the interface, and the same atoms of each slab alone, for up to three pairs of endings. The values are those of the pair with the highest work of separation less the cost of its two cuts, which is the potential's less what the bare slabs gain in DFT. Band edges are those of the unstrained bulk crystals in HSE06, plus any spin–orbit shift from r²SCAN in VASP, lined up by the atoms' potentials in each slab's middle, and followed to the interface along any field there.", "check_against_measurements": {"summary": "The valence offsets were compared with published measurements on 103 pairs, whatever face was measured, and the conduction offsets on 40, many of them derived from measured gaps. They were 0.91 and 0.93 eV off (root mean square). Half of the valence offsets were within 0.38 eV, but 19 missed by over 1 eV, and the worst by 3.9 eV. Sorted afterwards, those with a face that is said to be made neutral by a partly filled plane, or with a warning of a field, did no better than predicting no change, and those with a gap of over 6 eV were about 1.2 eV off. The work and the dipole are unchecked. About a fifth of the library was added after this comparison: most of its magnets, ordered alloys and semimetals, every crystal of over 24 atoms, and those with Pr, Nd or a noble gas.", "properties": {"valence offset": {"bar": "missed, with a mean error in a change of 0.92 eV, against a bar of 0.35 and 1.76 for predicting no change", "least_change_taken_as_resolved": "0.95 eV"}, "conduction offset": {"bar": "missed, with a mean error in a change of 0.70 eV, against a bar of 0.35 and 1.42 for predicting no change", "least_change_taken_as_resolved": "0.95 eV"}}}, "known_limit": "Our DFT code often warns that a k-mesh, which is shifted off Γ, lacks the crystal's symmetry. For 107 bulk crystals with that warning, the HSE06 gaps were within 0.1 eV of VASP's. Its effect on the slabs is untested.", "warnings": ["Under this face, Ga₂AsP's ordered cell has planes with unlike shares of As and P, where a random alloy's are alike. So its bare levels and the values belong to this ordering and ending, and needn't be the alloy's.", "Ga₂AsP is a small ordered cell, which stands for a crystal whose mixed atoms are usually disordered. Its gap and band edges may differ from a random one's by a few tenths of an eV.", "Nothing tests how far the two crystals would react in time, or whether this interface could be grown. Other faces, endings or oxygen contents can give very different values."], "caution": "Some of these results are doubtful; see the notes after them.", "substrate": {"formula": "Ga2AsP", "space_group": "P-4m2", "lattice_lengths_A": [3.912, 3.912, 5.561], "face": "(100)", "cells_in_the_ending": 1, "outer_planes_before_relaxing": "GaAs, GaP at 2.0 Å", "on_the_relaxed_bare_face": "each element's outermost atom lies at a depth of 0.0 Å for As, 0.7 Å for Ga and 2.3 Å for P", "hse06_gap_eV": 1.76, "r2scan_rvv10_gap_without_spin_orbit_coupling_eV": 1.45, "spin_orbit_coupling_included": true, "bare_ionisation_energy_eV": 5.38, "bare_electron_affinity_eV": 3.62}, "film": {"formula": "HfO2", "space_group": "Fm-3m", "lattice_lengths_A": [5.038, 5.038, 5.038], "face": "(110)", "cells_in_the_ending": 1, "outer_planes_before_relaxing": "HfO₂, HfO₂ at 1.8 Å", "on_the_relaxed_bare_face": "each element's outermost atom lies at a depth of 0.0 Å for O and 0.9 Å for Hf", "note": "The lattice lengths are the unstrained crystal's, and the bare levels the strained film's.", "hse06_gap_eV": 5.43, "r2scan_rvv10_gap_without_spin_orbit_coupling_eV": 4.29, "spin_orbit_coupling_included": true, "bare_ionisation_energy_eV": 7.44, "bare_electron_affinity_eV": 2.01}, "fit": "4 cells of HfO₂(110) on 3 of Ga₂AsP(100), with [1-10] along [011], in 65.3 Å² and 204 atoms; the film is strained by −4.4% and −4.9% in the plane and +4.4% along its normal", "values": {"valence_offset_eV": -2.8, "conduction_offset_eV": 0.88, "work_of_separation_J_per_m2": 0.87, "shortest_distance_across_A": 1.87, "interface_dipole_eV": -0.74, "alignment": "straddling (type I), with the lower conduction edge in Ga₂AsP and the higher valence edge in Ga₂AsP"}, "standard_errors": {"work_of_separation_J_per_m2": 0.04, "valence_offset_eV": 0.22, "conduction_offset_eV": 0.22, "interface_dipole_eV": 0.22, "shortest_distance_across_A": 0.03}, "definitions": {"valence_offset_eV": "The film's valence edge less the substrate's.", "conduction_offset_eV": "The film's conduction edge less the substrate's.", "work_of_separation_J_per_m2": "The energy to part the interface into two relaxed slabs, with the film still strained.", "shortest_distance_across_A": "The shortest distance between an atom of the substrate and one of the film.", "interface_dipole_eV": "How far joining raises the film's levels against the substrate's, from where a common vacuum level puts them.", "standard_errors": "Rough allowances for tied endings, a field in a slab, charge in r²SCAN's bands or a semimetal's gap on the k-mesh. They aren't statistical, and leave out the method's own error."}, "search": ["the learned potential PET-MAD, with D3's dispersion, relaxed 32 placings of 2 pairs of endings, and has a work of separation of 0.87 J/m² for this one", "Ga₂AsP ends, before relaxing and in one cell of its face, in GaAs, GaP at 2.0 Å", "HfO₂ ends, before relaxing and in one cell of its face, in HfO₂, HfO₂ at 1.8 Å", "Ga₂AsP's indices are on its ordered cell's axes, and its (100) is the (110) face of its parent zincblende"], "other_endings": ["in the same DFT with Ga₂AsP ending in GaP, GaAs at 2.0 Å, which ranks 0.09 J/m² behind: valence offset −3.23 eV, conduction offset +0.44 eV, dipole −1.19 eV and work of separation 0.79 J/m², with a bare ionisation energy of 5.40 eV for Ga₂AsP and O–Ga nearest across (its joined cell's furthest atom, of O, moved 1.93 Å; less sure, for a rearranged joined cell and the start of a reaction or of mixing)", "another pair of endings ties with the first, in this ranking or in the potential's alone, so its values could have come first"], "bonding": "shortest distance across 1.87 Å (O–Ga, the film's atom first); contacts within 1.17 times their covalent radii and 0.7 Å of both atoms' shortest: O–Ga 3.1 per nm² at 1.87–1.96 Å, Hf–As 4.6 per nm² at 2.91–3.09 Å", "structure": {"cell_A": [[3.912, 5.561, 0.0], [-7.824, 5.561, 0.0], [0.0, 0.0, 57.6]], "symbols": "Ga P Ga As Ga P Ga As Ga P Ga As Ga P Ga As Ga P Ga As Ga P Ga As Ga P Ga As Ga P Ga As Ga P Ga As Ga P Ga As Ga P Ga As Ga P Ga As Ga P Ga As Ga P Ga As Ga P Ga As Ga P Ga As Ga P Ga As Ga P Ga As Hf O O Hf O O Hf O O Hf O O Hf O O Hf O O Hf O O Hf O O Hf O O Hf O O Hf O O Hf O O Hf O O Hf O O Hf O O Hf O O Hf O O Hf O O Hf O O Hf O O Hf O O Hf O O Hf O O Hf O O Hf O O Hf O O Hf O O Hf O O Hf O O Hf O O Hf O O Hf O O Hf O O Hf O O Hf O O Hf O O Hf O O Hf O O Hf O O Hf O O Hf O O Hf O O Hf O O Hf O O", "substrate_atoms": 72, "positions_from_the_learned_potential_A": [[-3.91, 7.37, 7.66], [-1.96, 8.51, 7.12], [-1.95, 9.68, 9.19], [-3.91, 5.55, 9.23], [-3.91, 7.0, 11.21], [-1.95, 8.36, 11.19], [-1.96, 9.68, 13.15], [-3.91, 5.56, 13.15], [-3.91, 7.0, 15.11], [-1.96, 8.34, 15.11], [-1.96, 9.68, 17.06], [-3.91, 5.56, 17.06], [-3.91, 7.0, 19.02], [-1.96, 8.34, 19.02], [-1.96, 9.68, 20.98], [-3.91, 5.56, 20.98], [-3.91, 7.0, 22.93], [-1.96, 8.34, 22.93], [-1.97, 9.67, 24.87], [-3.94, 5.56, 24.89], [-3.97, 6.93, 26.93], [-1.99, 8.23, 26.73], [-2.05, 9.68, 28.53], [-4.05, 5.55, 28.96], [-0.0, 1.81, 7.66], [1.96, 2.95, 7.12], [1.96, 4.12, 9.19], [-3.91, 11.11, 9.23], [0.0, 1.44, 11.21], [1.96, 2.8, 11.19], [1.96, 4.12, 13.15], [0.0, 0.0, 13.15], [0.0, 1.44, 15.11], [-5.87, 8.34, 15.11], [1.96, 4.12, 17.06], [0.0, 0.0, 17.06], [0.0, 1.44, 19.02], [-5.87, 8.34, 19.02], [1.96, 4.12, 20.98], [0.0, 0.0, 20.98], [0.0, 1.44, 22.93], [-5.87, 8.34, 22.93], [1.98, 4.15, 24.9], [0.01, 0.04, 24.89], [0.04, 1.5, 26.85], [1.99, 2.85, 26.87], [2.03, 4.27, 28.81], [0.09, 0.24, 28.84], [-0.0, 7.37, 7.66], [-1.96, 2.95, 7.12], [-1.95, 4.12, 9.19], [0.0, 5.55, 9.23], [0.0, 7.0, 11.21], [-1.95, 2.8, 11.19], [-1.96, 4.12, 13.15], [0.0, 5.56, 13.15], [0.0, 7.0, 15.11], [-1.96, 2.78, 15.11], [-1.96, 4.12, 17.06], [0.0, 5.56, 17.06], [0.0, 7.0, 19.02], [-1.96, 2.78, 19.02], [-1.96, 4.12, 20.98], [0.0, 5.56, 20.98], [0.0, 7.0, 22.93], [-1.96, 2.78, 22.93], [-1.97, 4.16, 24.86], [0.01, 5.58, 24.93], [0.01, 6.99, 26.95], [-1.96, 2.81, 26.81], [-1.97, 4.51, 28.42], [0.04, 5.69, 29.06], [-3.91, 9.05, 50.21], [-3.9, 6.96, 50.47], [-1.95, 5.57, 50.48], [-2.93, 6.27, 48.71], [-0.96, 6.96, 48.56], [-4.92, 5.59, 48.55], [-5.86, 6.26, 46.64], [-3.87, 6.94, 46.7], [-1.98, 5.58, 46.7], [-2.93, 6.27, 44.84], [-2.9, 4.16, 44.84], [-2.96, 8.37, 44.84], [-5.87, 6.27, 42.98], [-3.88, 6.94, 42.98], [-1.98, 5.59, 42.98], [-2.93, 6.27, 41.12], [-2.9, 4.16, 41.12], [-4.92, 5.59, 41.12], [-5.87, 6.27, 39.26], [-3.88, 6.94, 39.26], [-1.98, 5.59, 39.26], [-2.93, 6.27, 37.4], [-2.9, 4.16, 37.4], [-4.92, 5.59, 37.4], [-5.76, 6.21, 35.57], [-3.81, 7.11, 35.32], [-2.01, 5.58, 35.67], [-3.05, 6.33, 33.43], [-2.8, 4.26, 33.73], [-4.99, 5.49, 33.78], [-6.05, 6.75, 31.05], [-4.25, 6.9, 31.82], [-1.97, 5.6, 31.74], [0.0, 6.27, 50.21], [0.01, 4.18, 50.47], [1.96, 2.79, 50.48], [0.98, 3.49, 48.71], [-4.87, 9.74, 48.56], [-1.0, 2.81, 48.55], [-1.95, 3.48, 46.64], [0.04, 4.16, 46.7], [1.94, 2.8, 46.7], [0.98, 3.49, 44.84], [-6.81, 6.94, 44.84], [0.95, 5.59, 44.84], [-1.95, 3.49, 42.98], [0.03, 4.16, 42.98], [1.93, 2.81, 42.98], [0.98, 3.49, 41.12], [-6.81, 6.94, 41.12], [-1.0, 2.81, 41.12], [-1.95, 3.49, 39.26], [0.03, 4.16, 39.26], [1.93, 2.81, 39.26], [0.98, 3.49, 37.4], [-6.81, 6.94, 37.4], [-1.0, 2.81, 37.4], [-1.92, 3.47, 35.61], [0.06, 4.23, 35.47], [1.85, 2.71, 35.48], [0.96, 3.63, 33.7], [1.07, 1.8, 32.79], [-1.0, 2.65, 33.78], [-1.89, 3.49, 32.09], [0.09, 4.18, 31.9], [-5.54, 8.62, 30.31], [-5.87, 6.27, 50.21], [-5.86, 4.18, 50.47], [-3.91, 2.79, 50.48], [-4.89, 3.49, 48.71], [-2.92, 4.18, 48.56], [-2.96, 8.37, 48.55], [-3.91, 9.05, 46.64], [-5.83, 4.16, 46.7], [-3.93, 2.8, 46.7], [-4.89, 3.49, 44.84], [-0.94, 6.94, 44.84], [-4.92, 5.59, 44.84], [-3.91, 9.05, 42.98], [-5.83, 4.16, 42.98], [-3.94, 2.81, 42.98], [-4.89, 3.49, 41.12], [-0.94, 6.94, 41.12], [-2.96, 8.37, 41.12], [-3.91, 9.05, 39.26], [-5.83, 4.16, 39.26], [-3.94, 2.81, 39.26], [-4.89, 3.49, 37.4], [-0.94, 6.94, 37.4], [-2.96, 8.37, 37.4], [-3.99, 9.13, 35.52], [-2.02, 9.63, 35.57], [-3.93, 2.86, 35.51], [-4.79, 3.47, 33.75], [-0.97, 6.83, 33.76], [-2.69, 8.44, 33.11], [-3.7, 8.86, 31.38], [-2.39, 8.65, 30.03], [-3.92, 2.89, 31.92], [-1.96, 3.49, 50.21], [-1.95, 1.4, 50.47], [0.0, 0.01, 50.48], [-0.98, 0.71, 48.71], [-6.83, 6.96, 48.56], [0.95, 5.59, 48.55], [0.01, 6.26, 46.64], [-1.91, 1.38, 46.7], [-0.02, 0.02, 46.7], [-0.97, 0.71, 44.84], [-4.86, 9.72, 44.84], [-1.0, 2.81, 44.84], [0.0, 6.27, 42.98], [-1.92, 1.38, 42.98], [-0.03, 0.03, 42.98], [-0.97, 0.71, 41.12], [-4.86, 9.72, 41.12], [0.95, 5.59, 41.12], [0.0, 6.27, 39.26], [-1.92, 1.38, 39.26], [-0.03, 0.03, 39.26], [-0.97, 0.71, 37.4], [-4.86, 9.72, 37.4], [0.95, 5.59, 37.4], [-0.0, 6.3, 35.6], [1.94, 6.95, 35.74], [0.09, 0.17, 35.16], [-0.72, 0.59, 33.2], [-4.86, 9.56, 33.52], [1.16, 5.74, 33.62], [0.01, 6.32, 31.97], [-1.81, 1.45, 31.6], [-7.36, 5.28, 31.71]], "relaxed_positions_A": [[-3.91, 7.37, 7.66], [-1.96, 8.51, 7.12], [-1.95, 9.68, 9.19], [-3.91, 5.55, 9.23], [-3.91, 7.0, 11.21], [-1.95, 8.36, 11.19], [-1.96, 9.68, 13.15], [-3.91, 5.56, 13.15], [-3.91, 7.0, 15.11], [-1.96, 8.34, 15.11], [-1.96, 9.68, 17.06], [-3.91, 5.56, 17.06], [-3.91, 7.0, 19.02], [-1.96, 8.34, 19.02], [-1.96, 9.68, 20.98], [-3.91, 5.56, 20.98], [-3.91, 7.0, 22.93], [-1.96, 8.34, 22.93], [-1.97, 9.67, 24.87], [-3.95, 5.56, 24.9], [-3.98, 6.93, 26.92], [-2.0, 8.23, 26.74], [-2.03, 9.68, 28.53], [-4.06, 5.56, 28.98], [-0.0, 1.81, 7.66], [1.96, 2.95, 7.12], [1.96, 4.12, 9.19], [-3.91, 11.11, 9.23], [0.0, 1.44, 11.21], [1.96, 2.8, 11.19], [1.96, 4.12, 13.15], [0.0, 0.0, 13.15], [0.0, 1.44, 15.11], [-5.87, 8.34, 15.11], [1.96, 4.12, 17.06], [0.0, 0.0, 17.06], [0.0, 1.44, 19.02], [-5.87, 8.34, 19.02], [1.96, 4.12, 20.98], [0.0, 0.0, 20.98], [0.0, 1.44, 22.93], [-5.87, 8.34, 22.93], [1.98, 4.14, 24.88], [0.01, 0.03, 24.9], [0.03, 1.51, 26.84], [1.98, 2.85, 26.87], [2.02, 4.27, 28.8], [0.09, 0.23, 28.85], [-0.0, 7.37, 7.66], [-1.96, 2.95, 7.12], [-1.95, 4.12, 9.19], [0.0, 5.55, 9.23], [0.0, 7.0, 11.21], [-1.95, 2.8, 11.19], [-1.96, 4.12, 13.15], [0.0, 5.56, 13.15], [0.0, 7.0, 15.11], [-1.96, 2.78, 15.11], [-1.96, 4.12, 17.06], [0.0, 5.56, 17.06], [0.0, 7.0, 19.02], [-1.96, 2.78, 19.02], [-1.96, 4.12, 20.98], [0.0, 5.56, 20.98], [0.0, 7.0, 22.93], [-1.96, 2.78, 22.93], [-1.97, 4.16, 24.85], [0.02, 5.58, 24.94], [0.01, 7.0, 26.95], [-1.96, 2.82, 26.83], [-1.97, 4.53, 28.43], [0.04, 5.69, 29.07], [-3.89, 9.03, 50.21], [-3.88, 6.94, 50.47], [-1.93, 5.55, 50.48], [-2.91, 6.25, 48.71], [-0.94, 6.94, 48.55], [-4.89, 5.57, 48.55], [-5.84, 6.25, 46.64], [-3.85, 6.92, 46.7], [-1.95, 5.57, 46.7], [-2.91, 6.25, 44.84], [-2.88, 4.15, 44.84], [-2.94, 8.35, 44.84], [-5.84, 6.25, 42.98], [-3.86, 6.93, 42.98], [-1.96, 5.57, 42.98], [-2.91, 6.25, 41.12], [-2.88, 4.15, 41.12], [-4.89, 5.57, 41.12], [-5.84, 6.25, 39.26], [-3.86, 6.93, 39.26], [-1.96, 5.57, 39.26], [-2.91, 6.25, 37.4], [-2.88, 4.15, 37.4], [-4.89, 5.57, 37.4], [-5.74, 6.2, 35.55], [-3.79, 7.08, 35.32], [-1.97, 5.55, 35.7], [-3.06, 6.33, 33.38], [-2.79, 4.27, 33.73], [-5.0, 5.48, 33.76], [-6.04, 6.74, 31.02], [-4.25, 6.92, 31.82], [-1.97, 5.6, 31.73], [0.02, 6.25, 50.21], [0.03, 4.16, 50.47], [1.98, 2.77, 50.48], [1.0, 3.47, 48.71], [-4.85, 9.72, 48.55], [-0.98, 2.79, 48.55], [-1.93, 3.47, 46.64], [0.07, 4.14, 46.7], [1.96, 2.79, 46.7], [1.0, 3.47, 44.84], [-6.79, 6.93, 44.84], [0.97, 5.57, 44.84], [-1.93, 3.47, 42.98], [0.06, 4.15, 42.98], [1.95, 2.79, 42.98], [1.0, 3.47, 41.12], [-6.79, 6.93, 41.12], [-0.98, 2.79, 41.12], [-1.93, 3.47, 39.26], [0.06, 4.15, 39.26], [1.95, 2.79, 39.26], [1.0, 3.47, 37.4], [-6.79, 6.93, 37.4], [-0.98, 2.79, 37.4], [-1.9, 3.46, 35.59], [0.08, 4.21, 35.47], [1.88, 2.71, 35.49], [0.97, 3.62, 33.69], [1.08, 1.79, 32.79], [-1.01, 2.64, 33.78], [-1.89, 3.49, 32.08], [0.08, 4.18, 31.91], [-5.55, 8.61, 30.32], [-5.84, 6.25, 50.21], [-5.84, 4.16, 50.47], [-3.89, 2.77, 50.48], [-4.87, 3.47, 48.71], [-2.89, 4.16, 48.55], [-2.94, 8.35, 48.55], [-3.88, 9.03, 46.64], [-5.8, 4.14, 46.7], [-3.91, 2.79, 46.7], [-4.86, 3.47, 44.84], [-0.92, 6.93, 44.84], [-4.89, 5.57, 44.84], [-3.89, 9.03, 42.98], [-5.81, 4.15, 42.98], [-3.92, 2.79, 42.98], [-4.86, 3.47, 41.12], [-0.92, 6.93, 41.12], [-2.94, 8.35, 41.12], [-3.89, 9.03, 39.26], [-5.81, 4.15, 39.26], [-3.92, 2.79, 39.26], [-4.86, 3.47, 37.4], [-0.92, 6.93, 37.4], [-2.94, 8.35, 37.4], [-3.97, 9.11, 35.46], [-2.0, 9.62, 35.59], [-3.91, 2.85, 35.5], [-4.79, 3.46, 33.74], [-1.0, 6.82, 33.76], [-2.72, 8.46, 33.13], [-3.7, 8.87, 31.35], [-2.36, 8.65, 30.05], [-3.92, 2.87, 31.94], [-1.93, 3.47, 50.21], [-1.92, 1.38, 50.47], [0.02, -0.01, 50.48], [-0.96, 0.69, 48.71], [-6.8, 6.94, 48.55], [0.98, 5.57, 48.55], [0.03, 6.25, 46.64], [-1.89, 1.36, 46.7], [0.0, 0.01, 46.7], [-0.95, 0.69, 44.84], [-4.83, 9.71, 44.84], [-0.98, 2.79, 44.84], [0.03, 6.25, 42.98], [-1.9, 1.37, 42.98], [-0.0, 0.01, 42.98], [-0.95, 0.69, 41.12], [-4.83, 9.71, 41.12], [0.97, 5.57, 41.12], [0.03, 6.25, 39.26], [-1.9, 1.37, 39.26], [-0.0, 0.01, 39.26], [-0.95, 0.69, 37.4], [-4.83, 9.71, 37.4], [0.97, 5.57, 37.4], [0.01, 6.28, 35.57], [1.96, 6.93, 35.74], [0.11, 0.16, 35.16], [-0.71, 0.59, 33.19], [-4.87, 9.57, 33.52], [1.15, 5.75, 33.62], [0.01, 6.32, 31.94], [-1.8, 1.45, 31.6], [-7.35, 5.28, 31.73]], "largest_force_eV_per_A": 0.04}, "notes_on_the_results": {"warnings": ["In the slab of HfO₂, the elements' potentials have shifted from the bulk's by amounts that differ by 0.51 eV, and their mean places its edges.", "The joined cell has rearranged, moving an atom of O in HfO₂ by 2.1 Å, and another search could end elsewhere.", "The crystals have begun to react or mix, and the values include that. These atoms have lost at least half of their shortest bonds to their own crystal, and are bonded to the other: 1 O of HfO₂ (from Hf to Ga)."]}, "run_times": ["structure search with the learned potential PET-MAD and D3 (204 atoms): 890 s on 16 vCPUs (AMD EPYC).", "r²SCAN+rVV10 potentials and edges of a bulk crystal in our DFT code, 2 runs (3 to 4 atoms): 7 s each on 16 vCPUs (Intel Xeon).", "HSE06 band edges of a bulk crystal in our DFT code, 2 runs (3 to 4 atoms): 6 to 8 s each on 16 vCPUs (AMD EPYC, Intel Xeon).", "r²SCAN+rVV10 relaxation of a slab in our DFT code, 5 runs (72 to 204 atoms): 50 to 1,673 s each on 16 vCPUs (AMD EPYC, Intel Xeon).", "r²SCAN+rVV10 single point of a slab in our DFT code, 5 runs (72 to 204 atoms): 39 to 750 s each on 16 vCPUs (AMD EPYC, Intel Xeon)."]}